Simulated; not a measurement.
{"formula": "Tl3GdBr6", "space_group": "P2_1/c", "property": "orbital make-up of the electronic states", "method": {"name": "r²SCAN+rVV10, with Löwdin's projections of the states", "program": "our DFT code", "known_error": "In our tests on 61 crystals, our DFT code and VASP agreed within 0.05 eV on a centre and 1 point on a share nine times in ten, but another choice of orbitals often changes a share by 10 to 60% of itself, and typically moves a centre by 0.1 eV, or by 0.3 for an early metal's d and 0.7 for a metal's p."}, "notes": ["Our DFT code projects the states on free atoms' orbitals, made orthogonal by Löwdin's method, and our own script averages over energy, so counts and shares are approximate.", "A shell's centre is the mean energy of the middle 80% of its filled states, over all its element's atoms, and its marks are the means around their 10% and 90% points. Its count includes its share of the bonds, so a formally empty shell has one too.", "r²SCAN puts Gd's filled 4f states about 3 eV too high, and its empty ones too low.", "Energies are from the valence-band top, and states are counted down to −12 eV, or −17 for Tl 6s, Tl 6p, Gd 5d and Br 4p. A shell may have gaps between its marks, so its centre is a mean and needn't be a level. Weight in a distant band can pull a mark far out, and the centre too.", "The shares of the highest filled and the lowest empty state are means over any states that are degenerate with them. Those within 0.3 eV can differ, since a flatter band nearby can outweigh that state.", "The rest of the states lies in shells that aren't named, such as most elements' outer s, or in no orbital, as between the atoms. Most metals' empty p shells aren't projected on, so their neighbours' counts and shares take in part of that weight.", "The d shell of Gd is wide enough to take in part of the neighbours' states, so its weight in the filled states can be too high.", "These states are calculated without spin–orbit coupling, which would split Br 4p, Gd 4f and Tl 6p.", "The remaining notes are on the crystal's structure and ground state.", "Without spin–orbit coupling, the gap in r²SCAN+rVV10 of a halide of Tl or Pb is typically about 10% too narrow.", "With spin–orbit coupling a gap in r²SCAN+rVV10 is usually too narrow, so it needn't be nearer the real one than the gap without.", "r²SCAN+rVV10 can choose the wrong magnetic order, or give one to a crystal that really has none."], "caution": "The crystal's structure or ground state is in some doubt; see the notes after the results.", "structure": {"cell": {"a": 7.42, "b": 8.597, "c": 12.618, "beta": 120.27}, "sites": [["Tl", "2a", 0, 0, 0], ["Tl", "4e", 0.1935, 0.0995, 0.7428], ["Gd", "2d", 0.5, 0, 0.5], ["Br", "4e", 0.1321, 0.1587, 0.4503], ["Br", "4e", 0.2812, 0.7155, 0.4236], ["Br", "4e", 0.4184, 0.0626, 0.2606]], "relaxed_in": "r²SCAN+rVV10", "starting_structure": "a guess, made by putting other elements into another crystal's structure, and relaxing or resizing it with learned potentials"}, "values": {"filled_shells": {"Tl 6s": {"electrons_per_atom": 2.0, "centre_eV": -3.35, "lower_mark_eV": -4.7, "upper_mark_eV": -0.4}, "Tl 6p": {"electrons_per_atom": 0.8, "centre_eV": null, "lower_mark_eV": null, "upper_mark_eV": -1.2}, "Gd 5d": {"electrons_per_atom": 1.7, "centre_eV": null, "lower_mark_eV": null, "upper_mark_eV": -1.1}, "Gd 4f": {"electrons_per_atom": 7.1, "centre_eV": -4.13, "lower_mark_eV": -4.2, "upper_mark_eV": -4.1}, "Br 4p": {"electrons_per_atom": 5.4, "centre_eV": -1.63, "lower_mark_eV": -3.1, "upper_mark_eV": -0.6}}, "shares_within_0.3_eV_of_the_valence_band_top_percent": {"Br 4p": 70, "Tl 6s": 25, "Gd 5d": 2, "Tl 6p": 1, "Gd 4f": 1, "the rest": 1}, "shares_within_0.3_eV_of_the_conduction_band_bottom_percent": {"Gd 4f": 98, "Br 4p": 1, "Tl 6p": 1, "the rest": 1}, "shares_of_the_highest_filled_state_percent": {"Br 4p": 71, "Tl 6s": 26, "Tl 6p": 1, "the rest": 1}, "shares_of_the_lowest_empty_state_percent": {"Gd 4f": 98, "Tl 6p": 1, "the rest": 1}, "other_spins_edge_below_the_valence_band_top_eV": 0.07, "other_spins_edge_above_the_conduction_band_bottom_eV": 0.53, "top_and_bottom_have_opposite_spins": true}, "ground_state": {"method": "r²SCAN+rVV10", "program": "our DFT code", "energy_above_hull_meV_per_atom": 35, "magnetic_order": "ferromagnetic", "kind_of_order_is_decided_in_this_method": false}, "notes_on_the_results": {"notes": ["Part of Tl 6p lies far down, among the s bands, which pull its lower mark down to −13.9 eV, and can pull its centre too, which comes out at −4.02 eV, so neither is given as a value.", "Part of Gd 5d lies far down, among the s bands, which pull its lower mark down to −13.5 eV, and can pull its centre too, which comes out at −3.32 eV, so neither is given as a value.", "The remaining notes are on the crystal's structure and ground state.", "The magnetic order is undecided, since the lowest states are too close to rank with confidence. The spins lie 7.4 Å or more apart and hardly couple, so they would be paramagnetic at all but the lowest temperatures."]}, "run_times": {"this_property": ["Our DFT code, r²SCAN+rVV10 single point with density of states (20 atoms, 36 k-points, 280-point k-mesh for the density of states, spin-polarised): 2.8 min on 16 vCPUs (Intel Xeon)."]}}